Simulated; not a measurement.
{"material": "Li2AgAl", "structure_type": "space group F-43m", "space_group": "F-43m (216)", "method": "Plane-wave PAW DFT, on a perfect, fully ordered crystal. r²SCAN, PBEsol and RPBE each relaxed it at 0 K within its space group, and searched its primitive cell for a lower electronic or magnetic state. Each keeps its own lattice. The main method is r²SCAN, whose lattice and moments any further method takes, with no such search. Spin–orbit coupling is left out unless it's named. The values are thermal means at 295 K over the interpolated bands' Fermi surface, of both spins. ρλ is the resistivity times the mean free path if every state has the same path, and at equal specularity and reflection a lower one usually means that walls and grain boundaries cost less. Its mean is that of the mean conductivity. The ballistic conductance is per area of the named plane. Sheets are counted in the double-zone scheme where the space group sticks bands together. A separate HSE06 run did search for a lower state, and the doubts give its result. These values have no lab check of their own.", "conventional_cell_by_method": {"r²SCAN": {"a_A": 6.272}, "PBEsol": {"a_A": 6.2263}, "RPBE": {"a_A": 6.3873}}, "primitive_cell_in_r²SCAN": {"vectors_A": [[0.0, 3.136, 3.136], [3.136, 0.0, 3.136], [3.136, 3.136, 0.0]], "fractional_sites": [["Li", 0.0, 0.0, 0.0], ["Li", 0.25, 0.25, 0.25], ["Ag", 0.5, 0.5, 0.5], ["Al", 0.75, 0.75, 0.75]]}, "by_method": {"r²SCAN": {"rho_lambda_1e-16_ohm_m2": 8.88, "ballistic_conductance_1e15_S_m2": {"(001)": 0.85, "(110)": 0.827, "(111)": 0.855, "mean over all planes": 0.844}, "area_of_both_spins_per_A2": 34.4, "mean_speed_1e5_m_s": 11.0, "states_per_eV_and_atom": 0.307}, "PBEsol": {"rho_lambda_1e-16_ohm_m2": 8.77, "ballistic_conductance_1e15_S_m2": {"(001)": 0.861, "(110)": 0.838, "(111)": 0.866, "mean over all planes": 0.855}, "area_of_both_spins_per_A2": 34.8, "mean_speed_1e5_m_s": 10.5, "states_per_eV_and_atom": 0.32}, "RPBE": {"rho_lambda_1e-16_ohm_m2": 9.21, "ballistic_conductance_1e15_S_m2": {"(001)": 0.822, "(110)": 0.798, "(111)": 0.825, "mean over all planes": 0.815}, "area_of_both_spins_per_A2": 33.2, "mean_speed_1e5_m_s": 10.2, "states_per_eV_and_atom": 0.338}, "r²SCAN with spin–orbit coupling": {"rho_lambda_1e-16_ohm_m2": 8.91, "ballistic_conductance_1e15_S_m2": {"(001)": 0.847, "(110)": 0.825, "(111)": 0.854, "mean over all planes": 0.842}, "area_of_both_spins_per_A2": 34.3, "mean_speed_1e5_m_s": 11.0, "states_per_eV_and_atom": 0.307}, "LAK": {"rho_lambda_1e-16_ohm_m2": 8.85, "ballistic_conductance_1e15_S_m2": {"(001)": 0.851, "(110)": 0.83, "(111)": 0.86, "mean over all planes": 0.847}, "area_of_both_spins_per_A2": 34.5, "mean_speed_1e5_m_s": 11.2, "states_per_eV_and_atom": 0.303}, "TASK": {"rho_lambda_1e-16_ohm_m2": 8.9, "ballistic_conductance_1e15_S_m2": {"(001)": 0.849, "(110)": 0.825, "(111)": 0.854, "mean over all planes": 0.842}, "area_of_both_spins_per_A2": 34.3, "mean_speed_1e5_m_s": 11.9, "states_per_eV_and_atom": 0.285}, "HSE06": {"rho_lambda_1e-16_ohm_m2": 8.85, "ballistic_conductance_1e15_S_m2": {"(001)": 0.852, "(110)": 0.83, "(111)": 0.859, "mean over all planes": 0.847}, "area_of_both_spins_per_A2": 34.5, "mean_speed_1e5_m_s": 12.1, "states_per_eV_and_atom": 0.281}}, "mean_rho_lambda": {"range_across_methods_as_percent_of_their_mean": 4.8, "over_copper's_in_the_same_functional": {"r²SCAN": 1.35, "PBEsol": 1.35, "RPBE": 1.33, "r²SCAN with spin–orbit coupling": 1.35, "LAK": 1.34, "TASK": 1.35, "HSE06": 1.34}}, "sheets_in_r²SCAN_at_0_K_with_at_least_1_percent_of_the_area": [{"copies": 1, "form": "open", "percent_of_the_area": 44.0, "mean_speed_1e5_m_s": 11.7}, {"copies": 1, "form": "open", "percent_of_the_area": 43.0, "mean_speed_1e5_m_s": 9.43}, {"copies": 1, "form": "closed, around holes", "percent_of_the_area": 14.0, "mean_speed_1e5_m_s": 13.6}], "percent_of_the_projected_states_within_0.1_eV_of_the_Fermi_level_in_r²SCAN": {"Li s": 7, "Li p": 6, "Ag s": 4, "Ag p": 5, "Ag d": 6, "Al s": 5, "Al p": 67}, "notes_on_the_results": {"doubts": ["In HSE06 the program warned of a possible lower state, with a gap or unpaired spins, though true metals can get that warning too. A search of the primitive cell found none."]}, "run_times": ["r²SCAN relaxation of the crystal, with a search for lower electronic states, in the DFT code (4 atoms): 68 s on 32 vCPUs (Intel Xeon).", "PBEsol relaxation of the crystal, with a search for lower electronic states, in the DFT code (4 atoms): 23 s on 32 vCPUs (Intel Xeon).", "RPBE relaxation of the crystal, with a search for lower electronic states, in the DFT code (4 atoms): 23 s on 32 vCPUs (AMD EPYC 9755).", "r²SCAN Fermi surface, in the DFT code (4 atoms): 11 s on 16 vCPUs (Intel Xeon 6975P-C).", "PBEsol Fermi surface, in the DFT code (4 atoms): 5 s on 16 vCPUs (AMD EPYC).", "RPBE Fermi surface, in the DFT code (4 atoms): 5 s on 16 vCPUs (AMD EPYC).", "r²SCAN with spin–orbit coupling Fermi surface, in the DFT code (4 atoms): 13 s on 16 vCPUs (Intel Xeon 6975P-C).", "LAK Fermi surface, in the DFT code (4 atoms): 10 s on 16 vCPUs (Intel Xeon).", "TASK Fermi surface, in the DFT code (4 atoms): 9 s on 16 vCPUs (Intel Xeon Platinum 8488C).", "HSE06 Fermi surface, in the DFT code (4 atoms): 12 s on 16 vCPUs (AMD EPYC).", "HSE06 Fermi surface after a search for lower electronic states, in the DFT code (4 atoms): 70 s on 16 vCPUs (Intel Xeon 6975P-C)."]}